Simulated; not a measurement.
{"formula": "SrY2Ga2", "space_group": "P4/mbm", "property": "altermagnetism and spin splitting", "method": {"name": "r²SCAN", "program": "dft", "known_error": "Its classing of a given order agreed with a second analysis for all 137 antiferromagnets in our tests, so it is as sure as the calculated order and structure."}, "notes": ["The remaining notes are on the crystal's structure and ground state.", "r²SCAN can give a metal moments that are too large, or that the real one lacks, and can choose the wrong order."], "structure": {"cell": {"a": 8.184, "c": 4.059}, "sites": [["Y", "4g", 0.1728, 0.6728, 0], ["Sr", "2b", 0, 0, 0.5], ["Ga", "4h", 0.3837, 0.8837, 0.5]], "relaxed_in": "r²SCAN", "starting_structure": "a guess, made by putting other elements into a known structure and scaling its cell"}, "values": {"is_altermagnet": false, "largest_spin_moment_within_a_sphere_μB": 0.15}, "ground_state": {"method": "r²SCAN", "program": "dft", "energy_above_hull_meV_per_atom": 172, "magnetic_order": "antiferromagnetic"}, "notes_on_the_results": {"notes": ["In the calculated order, spins are parallel out to 4.00 Å, and opposed in all of the Y–Y pairs at 4.06 Å and in none at 4.28 Å. The real crystal's pattern can be another.", "It isn't an altermagnet, since a translation takes one spin's atoms to the other's, which makes the two spins' bands the same at every k-point. None of the orders that were searched is one."]}}